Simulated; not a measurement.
{"formula": "Al7S10", "space_group": "R32", "property": "orbital make-up of the electronic states", "method": {"name": "r²SCAN, with Löwdin's projections of the states", "program": "our DFT code", "known_error": "In our tests on 61 crystals, our DFT code and VASP agreed within 0.05 eV on a centre and 1 point on a share nine times in ten, but another choice of orbitals often changes a share by 10 to 60% of itself, and typically moves a centre by 0.1 eV, or by 0.3 for an early metal's d and 0.7 for a metal's p."}, "notes": ["Our DFT code projects the states on free atoms' orbitals, made orthogonal by Löwdin's method, and our own script averages over energy, so counts and shares are approximate.", "A shell's centre is the mean energy of the middle 80% of its filled states, over all its element's atoms, and its marks are the means around their 10% and 90% points. Its count includes its share of the bonds, so a formally empty shell has one too.", "Energies are from the valence-band top, and states are counted down to −17 eV. A shell may have gaps between its marks, so its centre is a mean and needn't be a level. Weight in a distant band can pull a mark far out, and the centre too.", "The shares of the highest filled and the lowest empty state are means over any states that are degenerate with them. Those within 0.3 eV can differ, since a flatter band nearby can outweigh that state.", "The remaining notes are on the crystal's structure and ground state.", "The gap in r²SCAN is typically 20 to 30% too narrow, by our tests."], "caution": "Some of these results are doubtful; see the notes after them.", "values": {"filled_shells": {"Al 3p": {"electrons_per_atom": 1.6, "centre_eV": null, "lower_mark_eV": null, "upper_mark_eV": -1.7}, "S 3p": {"electrons_per_atom": 4.7, "centre_eV": -2.78, "lower_mark_eV": -5.4, "upper_mark_eV": -1.0}}, "shares_within_0.3_eV_of_the_valence_band_top_percent": {"S 3p": 92, "Al 3p": 5, "the rest": 3}, "shares_within_0.3_eV_of_the_conduction_band_bottom_percent": {"Al 3p": 45, "S 3p": 11, "the rest": 44}, "shares_of_the_highest_filled_state_percent": {"S 3p": 96, "Al 3p": 2, "the rest": 2}, "shares_of_the_lowest_empty_state_percent": {"Al 3p": 44, "S 3p": 10, "the rest": 46}}, "structure": {"cell": {"a": 12.859, "c": 16.184}, "sites": [["Al", "6c", 0, 0, 0.0795], ["Al", "18f", 0.0087, 0.5931, 0.7491], ["Al", "18f", 0.0771, 0.8832, 0.273], ["S", "6c", 0, 0, 0.3213], ["S", "9d", 0.4255, 0, 0], ["S", "9e", 0.8112, 0, 0.5], ["S", "18f", 0.0325, 0.5694, 0.387], ["S", "18f", 0.0694, 0.1884, 0.135]], "relaxed_in": "r²SCAN", "starting_structure": "a guess, made by putting other elements into another crystal's structure, and relaxing or resizing it with learned potentials"}, "ground_state": {"method": "r²SCAN", "program": "our DFT code", "energy_above_hull_meV_per_atom": 10, "magnetic_order": "none"}, "notes_on_the_results": {"notes": ["Part of Al 3p lies far down, among the s bands, which pull its lower mark down to −13.3 eV, and can pull its centre too, which comes out at −6.31 eV, so neither is given as a value.", "The rest of the states lies in shells that aren't named, such as most elements' outer s, or in no orbital, as between the atoms. At the conduction-band bottom it is so large that the named shells are a poor description."]}, "run_times": {"this_property": ["Our DFT code, r²SCAN single point with density of states (34 atoms, 3×3×3 k-mesh, 6×6×6 k-mesh for the density of states): 57 s on 16 vCPUs (AMD EPYC)."]}}